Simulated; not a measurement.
{"what": "One Ar atom of 35 eV hits bare MgO(100), along the normal, as an ion from a plasma would", "aimed_at": "a point 0.1 Å from the highest atom, which is O", "series": "Other records change one of the energy, the projectile, the angle, the aim and the surface.", "method": "Born–Oppenheimer dynamics on r²SCAN forces from plane-wave PAW DFT in VASP, at a cutoff of 400 eV, with the PAW files Mg_pv, O_GW_new and Ar_GW, the Γ point, Gaussian smearing of 0.08 eV and no dipole correction. Our script moved the atoms by velocity Verlet, with a varying time step. The slab was relaxed in r²SCAN, to forces of 0.03 eV/Å, and starts at rest, with no thermal or zero-point motion. The Ar arrives as a neutral atom with 35 eV far from the surface, and stands for an ion that has been neutralised on its way in. The atoms at the slab's back are on weak springs, with friction and a mass of at least 16 daltons, so that they take up the shock as a deep solid would. Atoms over 4.7 Å to the side of the first contact have a weaker friction, which takes up what would have spread sideways, unless the projectile has touched them or they're off their sites. Spin-polarised states are tried as atoms come loose. They're also tried every 70 steps while a bond is broken. If a trial's state is lower, and the atom or group that gains the moment is loose, that gets the difference back as motion, having been pulled back by too high a state. Otherwise the difference is lost. Whatever comes clear of the slab is taken out of the cell, and its energy is corrected for the rest of its way by calculating it and the slab apart. The run ends 60 fs after the last atom had 1 eV or was on its way out, or at a limit of time or steps. It goes on for up to 510 fs after the hardest collision while a halogen, or a projectile heavier than He, is driven in and most of the energy is potential, since it may then rebound. If a bond has changed, an atom other than H is over 2 Å from its place, or the slab has gained or lost an atom, it's then relaxed with its back held, which is a sudden quench.", "surface": "The slab was cut from the bulk crystal, with 3 planes, of which the lowest is held. Its back is bare and relaxed. For this impact it was thickened by 6.2 Å of its crystal. The cell is Mg₉₆O₉₆, over 141 Å², and 10.5 Å thick. Here only 32 atoms count as its back, and the rest are free.", "known_errors": "This is one trajectory, and no yield or mean. The first collision changes smoothly with the aim and the energy, but what leaves and what damage stays can change wholly with a shift of a few tenths of an Å, as a real surface's vibrations would bring. The surface is undamaged, where one under a plasma is soon disordered. The electrons stay in their ground state, so an ion's neutralisation energy and any heating of the electrons are left out. Along the part of its path that lies no more than 1 Å outside the slab, Lindhard and Scharff's formula puts the projectile's loss to them at 0.3 eV (under 1% of its energy), which is only a rough guide for so slow an atom, and ignores the slab's gap, which should lessen it. The usual cells' sizes and frictions were tested with the learned potential NEP89 and a ZBL repulsion, on 780 impacts of Ar at 25 to 75 eV on 13 surfaces, against cells of about 800 to 1,500 atoms, which for the amorphous ones were wider but no deeper. The projectile's fate was the same in 97%, and the energy that it kept differed by a mean 0.4% of the impact's. Where either cell lost an atom off its top, both lost as many in about 70%. The counts of broken bonds differed by 28% of their mean. This sort of impact hasn't been checked against measurements.", "doubts": ["Some of these results are doubtful; see the notes after them."], "depths": "Depths count down from the host's top, which is the highest atom of its own elements in the slab at rest, outside any loose molecule, and are negative above that. Bonds are judged by distance.", "first_atoms_near_the_line_of_flight_in_r²SCAN": [{"atom": "O", "depth_Å": 0.0, "off_the_line_by_Å": 0.09, "bonded_to": "5 Mg", "its_shortest_bond_Å": 2.08, "Bader_charge_e": -1.73}, {"atom": "Mg", "depth_Å": 2.1, "off_the_line_by_Å": 0.1, "bonded_to": "6 O", "its_shortest_bond_Å": 2.09, "Bader_charge_e": 1.73}, {"atom": "O", "depth_Å": 4.19, "off_the_line_by_Å": 0.09, "bonded_to": "6 Mg", "its_shortest_bond_Å": 2.09, "Bader_charge_e": -1.73}, {"atom": "Mg", "depth_Å": 6.29, "off_the_line_by_Å": 0.1, "bonded_to": "6 O", "its_shortest_bond_Å": 2.09, "Bader_charge_e": 1.73}], "outcome_in_r²SCAN": "The Ar is reflected, and keeps 5.36 eV (15.3% of its energy). Nothing else leaves within 219 fs. No bond is left broken or new.", "the_trajectory_in_r²SCAN": {"fs": 219, "steps": 106, "the_projectile's_greatest_depth_Å": -0.38, "its_closest_approaches_Å": {"Mg": 2.14, "O": 1.51}, "what_came_clear": [{"what": "Ar", "through": "the top", "clear_after_fs": 161, "kinetic_energy_far_away_eV": 5.36, "degrees_from_the_normal": 12, "turned_by_degrees": 168, "cost_of_the_rest_of_its_way_when_taken_out_eV": 0.02}], "greatest_kinetic_energy_of_one_of_the_slab's_atoms_eV": {"Mg": {"in_the_trajectory": 13.46, "from_a_head-on_collision_of_two_free_atoms": 32.93}, "O": {"in_the_trajectory": 9.76, "from_a_head-on_collision_of_two_free_atoms": 28.59}}, "where_the_energy_is_at_the_end_eV": {"the_motion_of_all_that_left": 5.36, "the_motion_of_all_that_stayed": 9.09, "potential_energy": 12.21, "taken_up_by_friction": 9.32, "lost_by_the_total's_error": -0.98}, "some_steps": {"columns": ["fs", "the projectile's depth, Å", "its kinetic energy, eV", "its nearest atom, Å", "the slab's kinetic energy, eV", "the potential energy, eV"], "rows": [[1.0, -3.52, 35.03, "O 3.52", 0.0, -0.03], [6.0, -2.87, 34.92, "O 2.87", 0.0, 0.09], [11.0, -2.22, 33.75, "O 2.23", 0.02, 1.25], [16.3, -1.58, 26.55, "O 1.68", 1.07, 7.41], [19.9, -1.2, 17.16, "O 1.51", 5.61, 12.31], [23.9, -0.89, 9.06, "O 1.61", 10.41, 15.45], [48.2, -0.42, 0.54, "Mg 2.25", 15.34, 19.39], [78.8, -0.97, 1.32, "Mg 2.50", 12.31, 20.2], [99.1, -1.57, 2.49, "O 2.41", 12.18, 18.38], [116.6, -2.26, 4.32, "O 2.39", 14.58, 13.28], [142.9, -3.54, 5.38, "O 3.45", 14.24, 10.8], [155.7, -4.18, 5.38, "O 4.13", 10.75, 13.6], [198.4, null, null, null, 10.6, 11.62]]}}, "the_hardest_collision": {"about": "The step with the greatest force on the projectile, before anything had left. Its potential energy counts from the slab at rest and the projectile far away, and is a single point in each method on r²SCAN's structures.", "fs": 19.9, "depth_Å": -1.2, "nearest_atom": "O", "distance_Å": 1.51, "r²SCAN_force_eV_per_Å": 27.9, "the_projectile's_kinetic_energy_eV": 17.16, "potential_energy_eV": {"r²SCAN": 12.3, "r²SCAN+rVV10": 12.14, "PBEsol": 11.63, "RPBE": 12.72}, "the_methods'_spread": "1.09 eV, which is 3% of the impact's energy"}, "starting_structure": {"about": "36 atoms at and beneath the first contact, relaxed in r²SCAN. All places are in Cartesian Å, with x and y from the aim, and z from the host's top. The line of flight crosses x = y = 0 at z = 0.00.", "cell": [[11.866, 0.0, 0.0], [0.0, 11.866, 0.0], [0.0, 0.0, 24.5]], "r²SCAN_gap_on_these_k-points_eV": 4.3, "atoms": ["O -0.08 -0.03 0.00", "O 2.88 -0.03 0.00", "O -0.08 2.94 0.00", "O -0.08 -2.99 0.00", "O -3.05 -0.03 0.00", "O 2.88 2.94 0.00", "O 2.88 -2.99 0.00", "O -3.05 2.94 0.00", "O -3.05 -2.99 0.00", "Mg 1.39 1.45 -0.04", "Mg 1.39 -1.52 -0.04", "Mg -1.58 1.45 -0.04", "Mg -1.58 -1.52 -0.04", "Mg 4.36 1.45 -0.04", "Mg 4.36 -1.52 -0.04", "Mg 1.39 4.42 -0.04", "Mg -1.58 4.42 -0.04", "Mg 1.39 -4.48 -0.04", "Mg -0.09 -0.03 -2.10", "Mg 2.88 -0.03 -2.10", "Mg -0.09 2.93 -2.10", "Mg -0.09 -3.00 -2.10", "Mg -3.06 -0.03 -2.10", "Mg 2.88 2.93 -2.10", "Mg 2.88 -3.00 -2.10", "Mg -3.06 2.93 -2.10", "Mg -3.06 -3.00 -2.10", "O 1.40 1.45 -2.11", "O 1.40 -1.51 -2.11", "O -1.57 1.45 -2.11", "O -1.57 -1.51 -2.11", "O -0.08 -0.03 -4.19", "Mg 1.39 1.45 -4.20", "Mg 1.39 -1.51 -4.20", "Mg -1.58 1.45 -4.20", "Mg -1.58 -1.51 -4.20"]}, "notes_on_the_results": {"doubts": ["The total energy rose by up to 1.02 eV (3% of the impact's energy)."]}, "run_times": ["r²SCAN relaxation in VASP (192 atoms): 1,976 s on 32 vCPUs (AMD EPYC).", "single points of a free atom or molecule in VASP, in several spin states (r²SCAN) (1 atoms): 32 s on 16 vCPUs (AMD EPYC).", "a leg of a r²SCAN trajectory in VASP, 2 runs (193 atoms): 4,369 to 7,314 s each on 32 vCPUs (AMD EPYC).", "single points in VASP (r²SCAN, r²SCAN+rVV10, PBEsol, RPBE), 2 runs (192 to 193 atoms): 692 to 819 s each on 32 vCPUs (AMD EPYC).", "single points of a free atom or molecule in VASP, in several spin states (r²SCAN, r²SCAN+rVV10, PBEsol, RPBE) (1 atoms): 54 s on 16 vCPUs (AMD EPYC).", "r²SCAN single point in VASP, with Bader's charges by critic2 (192 atoms): 339 s on 32 vCPUs (AMD EPYC)."]}